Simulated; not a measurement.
{"formula": "Y2Cu7Zn3", "space_group": "P2/m", "property": "plasma frequency and Fermi velocity", "method": {"name": "r²SCAN", "program": "The DFT code and BoltzTraP2 26.3.1", "known_error": "In our tests on 28 metals, its plasma frequencies missed the measured ones by 13% in the median and were mostly too high, most of all in the magnets Fe and FeSn, at 1.7 and 2.6 times the measured."}, "notes": ["BoltzTraP2 interpolated the bands from 6204 irreducible k-points. The sums over the Fermi surface are at 300 K, without spin–orbit coupling. The plasma frequency is Drude's, unscreened. All electrons are taken to have one mean free path λ, which isn't calculated. Correlations that make electrons heavier are left out."], "structure": {"cell": {"a": 5.039, "b": 4.109, "c": 8.75, "beta": 90.27}, "sites": [["Y", "2m", 0.2494, 0, 0.248], ["Cu", "1b", 0, 0.5, 0], ["Cu", "1e", 0.5, 0.5, 0], ["Cu", "1f", 0, 0.5, 0.5], ["Cu", "2m", 0.2455, 0, 0.5813], ["Cu", "2m", 0.2513, 0, 0.9196], ["Zn", "1h", 0.5, 0.5, 0.5], ["Zn", "2n", 0.2445, 0.5, 0.7526]], "relaxed_in": "r²SCAN", "starting_structure": "a guess, made by putting other elements into another crystal's structure, and relaxing or resizing it with learned potentials"}, "values": {"plasma_frequency_eV": 5.62, "rms_fermi_velocity_1e5_m_per_s": 5.88, "resistivity_times_mean_free_path_1e-16_ohm_m2": 9.85, "lowest_plasma_frequency_eV": 4.84, "highest_plasma_frequency_eV": 6.46, "resistivity_times_mean_free_path_along_best_axis_1e-16_ohm_m2": 7.75, "resistivity_times_mean_free_path_along_worst_axis_1e-16_ohm_m2": 12.5}, "ground_state": {"method": "r²SCAN", "program": "dft", "energy_above_hull_meV_per_atom": 1, "magnetic_order": "none"}, "notes_on_the_results": {"notes": ["The plasma frequency is 6.46 eV along b, 5.45 at 13° from c and 4.84 at 13° from the normal to the bc plane, with a root mean square of 5.62. On their own k-mesh, these sums have 0.53 states per eV and atom at the Fermi level.", "The resistivity times λ is 7.75 × 10⁻¹⁶ Ω m² along b, 10.5 at 15° from c and 12.5 at 15° from the normal to the bc plane, with a harmonic mean of 9.85."]}, "run_times": {"this_property": ["r²SCAN single point with band energies, 17 runs (12 atoms, 252 k-points): from 15 s (bands at 116 k-points) to 35 s (bands at 886 k-points) on 16 vCPUs (AMD EPYC), summing to 7.9 min.", "BoltzTraP2, band interpolation and Boltzmann transport, 4 runs (12 atoms, 8 bands): from 8 s (116 irreducible k-points) to 39 s (2,289 irreducible k-points) on 4 vCPUs (AMD EPYC), summing to 67 s.", "BoltzTraP2, band interpolation and Boltzmann transport (12 atoms, 8 bands, 6,204 irreducible k-points): 2.0 min on 32 vCPUs (AMD EPYC).", "Together these used 3.3 vCPU-hours."]}}